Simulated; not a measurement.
{"series": "Local modes of Sc_Si–H_i in 4H-SiC, by charge", "what_changes": "the charge", "about": "These values are gathered from the members' own records, and the series may have further members that aren't given here. A pair of members is compared in the methods that have both. The methods disagree on it if two put it in opposite orders, each by more than any stated margin, and it's otherwise too close to tell if one is within that margin. Signs are counted likewise. A percentage is null where the mean size is within the margin. Agreement between methods doesn't show that they're right.", "quantities": [{"quantity": "the harmonic wavenumber of the highest local vibrational mode of the defect's light atoms and their neighbours, in cm⁻¹", "methods_and_checks": ["Plane-wave PAW DFT in VASP, by finite displacements, in cells of 64 to 224 sites. Each method relaxes the defect itself, on one fixed lattice. A mode counts as local only outside the host's phonon bands, so a defect with none may still vibrate faster than one whose mode lies in a gap between them. Another method's value is for the mode that is highest in r²SCAN, though it may not be that method's own highest. It's r²SCAN's value times their ratio, which may be from a smaller cell or fewer k-points. A small v is a vacancy. For modes of H, r²SCAN passed a check against 43 measured lines, mostly stretches, in Si, Ge, III–V and II–VI compounds and oxides. Taking the anharmonic fundamental where one is given, it was 3.3% off on average and 12% at worst, and its changes between defects in one host were 15% off, with the right sign in all 61 that were over 3%. Ten of those stretches have only a harmonic value, which was 5% too high on average. With the same anharmonic shifts, HSE06 was about 4% off (mostly too high), PBEsol 6% (mostly too low) and RPBE 3%."], "members": [{"member": "-2", "note": "In r²SCAN it lies 77% above the host's phonon bands. The light atom with the largest share is H (98%), which is nearest to Si at 1.82 Å and Sc at 1.84 Å.", "r²SCAN": 1692.0, "HSE06": 1715.0, "PBEsol": 1638.0, "RPBE": 1647.0}, {"member": "0", "note": "In r²SCAN it lies 228% above the host's phonon bands. The light atom with the largest share is H (93%), which is nearest to C at 1.08 Å.", "r²SCAN": 3133.0, "HSE06": 3122.0, "PBEsol": 2950.0, "RPBE": 3020.0}], "agreement": {"margin": 10.0, "all methods": {"on_each_member's_sign": {"agree": 2, "disagree": 0}, "on_each_pair's_order": {"agree": 1, "disagree": 0}}, "HSE06 against r²SCAN": {"on_each_member's_sign": {"agree": 2, "disagree": 0}, "on_each_pair's_order": {"agree": 1, "disagree": 0}, "mean_difference": 6.0, "mean_absolute_difference_as_percent_of_the_mean_size": 0.7, "mean_absolute_difference_in_changes_between_members_as_percent_of_their_mean_size": 2.4}, "PBEsol against r²SCAN": {"on_each_member's_sign": {"agree": 2, "disagree": 0}, "on_each_pair's_order": {"agree": 1, "disagree": 0}, "mean_difference": -118.0, "mean_absolute_difference_as_percent_of_the_mean_size": 4.9, "mean_absolute_difference_in_changes_between_members_as_percent_of_their_mean_size": 9.0}, "RPBE against r²SCAN": {"on_each_member's_sign": {"agree": 2, "disagree": 0}, "on_each_pair's_order": {"agree": 1, "disagree": 0}, "mean_difference": -79.0, "mean_absolute_difference_as_percent_of_the_mean_size": 3.3, "mean_absolute_difference_in_changes_between_members_as_percent_of_their_mean_size": 4.7}}}]}